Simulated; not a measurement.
{"formula": "SrNiGa3", "space_group": "Cmcm", "property": "Bader charges", "method": {"name": "r²SCAN, with Bader's analysis of the density", "program": "our DFT code", "known_error": "In our tests on over 100 crystals, our DFT code's and VASP's mean charges of an element differed by 0.01 e in the median, and by about 0.3 e at most, in perchlorates, where our DFT code's match a calculation with all the electrons."}, "notes": ["Sites are numbered by element in the order of the structure's list, and are given only where an element's atoms differ by 0.05 e or more.", "A Bader charge is not an oxidation state: in a salt it's usually smaller, and in an alloy it also counts how the atoms share the space.", "Our own script averages the atoms' charges, and gives any maximum of the density on a bond between two like atoms of a non-metal or metalloid to those atoms.", "Electrons between the atoms, as in an electride, count as an atom's unless the density has a maximum there."], "structure": {"cell": {"a": 6.253, "b": 10.17, "c": 5.953}, "sites": [["Sr", "4c", 0, 0.241, 0.25], ["Ni", "4c", 0, 0.8988, 0.25], ["Ga", "4c", 0, 0.6621, 0.25], ["Ga", "8e", 0.2614, 0, 0]], "relaxed_in": "r²SCAN", "starting_structure": "a guess, made by putting other elements into another crystal's structure, and relaxing or resizing it with learned potentials"}, "values": {"mean_charges_e": {"Sr": 1.34, "Ni": -0.6, "Ga": -0.25}, "charges_of_unlike_sites_e": {"Ga1": -0.44, "Ga2": -0.15}, "mean_basin_volumes_Å3": {"Sr": 18.0, "Ni": 17.5, "Ga": 19.7}}, "ground_state": {"method": "r²SCAN", "program": "our DFT code", "energy_above_hull_meV_per_atom": 57, "magnetic_order": "none"}, "run_times": {"this_property": ["Our DFT code, r²SCAN single point with Bader charges (10 atoms, 504 k-points): 75 s on 4 vCPUs (Intel Xeon)."]}}